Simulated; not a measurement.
{"series": "Thermal ALD from MoH2Cp2 and CH3OH", "what_changes": "the film or its face", "about": "These values are gathered from the members' own records, and the series may have further members that aren't given here. A pair of members is compared in the methods that have both. The methods disagree on it if two put it in opposite orders, each by more than any stated margin, and it's otherwise too close to tell if one is within that margin. Signs are counted likewise. A percentage is null where the mean size is within the margin. Agreement between methods doesn't show that they're right.", "quantities": [{"quantity": "the lowest temperature at which one dose of the precursor by itself leaves a C atom a nm² in broken ligands, in K", "methods_and_checks": ["Our own mean-field simulations of thermal ALD on one face of the film, every 25 °C from 50 to 650 °C, with rate constants from plane-wave DFT: rev-vdW-DF2's structures and vibrations, and each functional's single points. Doses are 10 Pa of the precursor for 2 s and 100 Pa of each co-reactant for 10 s. optB88-vdW is close kin to rev-vdW-DF2, and RPBE has no dispersion, which can give a molecule a false barrier to landing. The model has only the film's own surface and buries free carbon only where a quantity says so, so it can miss the decomposition that ends a real window. It assumes that by-products never return, so that an uphill cycle can run, that a dose of Si or B limits itself, and that just one layer of a compound film can react in a cycle, and mixes freely. It also assumes that H and a co-reactant's own species don't crowd the precursor's, though in DFT's layers they do. Many windows rest on that, so a note gives rev-vdW-DF2's value with shared crowding where it differs. Each cycle has its own list of steps, whose choice can change a carbon-bearing precursor's growth hundreds of times, and decide whether there is any. A full layer can jam, since a step's products need their whole size in it, which can give a false lack of growth. Growth can be very sensitive to those sizes: making one residue 7% smaller cut one cycle's a hundredfold, and giving fragments that differ only in H their own sizes, in place of one, moved some onsets by over 200 K, in several functionals alike. Growth counts as the film's where it's near its composition, the precursor doesn't go on depositing with its residues, and no one foreign solid stays favoured, with over one atom a nm² of its foreign elements on the face, through all the doses (in unlimited growth, the precursor's) of the last cycle, or of most of the last ones where they swing. One usually is after some dose, so a real film may be impure. Growth doesn't count as self-limited where a longer dose of the precursor, or of a co-reactant with Al or Zn, was found to raise the deposit steeply, to several layers. All four functionals put every checked deposition from a halide, a carbonyl or RuO4 too far uphill, by about half of its enthalpy's mean size, so a lack of growth, or etching, may be false even where they agree. This model missed our pass mark against published processes (70% of each outcome right, and temperatures within 50 K, better than guessing their median and 75% in order). So did an earlier version, whose cases guided its changes. It ran at its own doses, on flat faces, and is fitted to no case, but wasn't built blind to any. Growth counted, self-limited or not, at any temperature that the paper tried, unless one foreign solid stayed favoured. The figures are rev-vdW-DF2's. Its new cases are too few for a pass. Of 6 processes that grew the metal, it grew it in 3, but all of those are just old cases with one more dose. In 6 that grew an oxide or a nitride, it grew no metal, but nothing else either. For 7 precursors, its temperatures of decomposition were a mean 219 K from the published ones (42% of the absolute temperature; +162 K with its sign), or 120 K (23%; +40 K) if their carbon can become graphite, against 85 K for guessing their median. Many of the published ones are only upper bounds, and one is disputed. On the old cases, which are no test of the changes, it grew the metal in 19 of the 24 that did (RPBE in 4, and rev-vdW-DF2 in 2 if every adsorbate crowds every other), and wrongly in 3 of the 11 that didn't. It was off by 78 K (16%; +58 K) in 18 lowest reported temperatures of growth, against 47 K for guessing, and by 267 K (50%; +255 K) in 8 of decomposition, or 126 K (24%; +37 K) with graphite, against 86 K. Temperatures outside 50 to 650 °C count as those ends, and without graphite 9 of the 15 precursors didn't decompose below 650 °C. Most of the processes that grew the metal burn the ligands of Ru, Rh or Ir, and none confirms the model's growth from a chloride, or of a silicide or an aluminide. The model also missed our pass mark on published processes for Co, Cu, Ni, Pt, W and four nitrides, with no silicide or aluminide among them. They were listed beforehand, but the model was then changed after runs on closely related cycles, and a few weren't calculated. In rev-vdW-DF2 it grew the metal in 13 of 15 that did (7 if every adsorbate crowds every other, and 4 in RPBE), though two of those were only a Cu precursor's own decomposition. The count stayed at 13 until more of nitrogen's steps were added, which made it 14, but that came after these results had been seen, so the gain is no test. It grew the metal in just 2 of 12 more that had been set aside as poorer tests. It grew a conducting nitride in 2 of 10 that did, and only from 450 °C. Of 28 that gave an oxide, another nitride or nothing, it wrongly grew the conductor in 11 (4 with that crowding), and nothing in 14. With O₂ or O₃ as the only co-reactant, all 12 processes of Co, Cu, Ni and W really gave oxides, but it gave the metal in 7. It was off by a mean 122 K (23% of the absolute temperature; +89 K with its sign) in 11 lowest reported temperatures of growth, most of all on the nitrides, against 79 K for guessing their median. In 11 temperatures of decomposition, many only bounds and none on Cu or Ni, it was off by 264 K (51%; +264 K), or 135 K (26%; +84 K) with graphite, against 66 K. Those figures count as 650 °C the 2 that didn't grow below that, and the 7 that didn't decompose (1 with graphite)."], "members": [{"member": "Mo(110)", "note": "Perhaps lower in rev-vdW-DF2, r²SCAN+rVV10, optB88-vdW and RPBE. As the precursor lands, a ligand already lets go of much of its hold on the metal, so its binding includes that, and its first barriers aren't those of the whole molecule. Whether a search finds such a form is partly chance, and can make similar precursors' binding differ by over 2 eV. The precursor's carbon has no sink in the model's main runs, so any that stays shuts the face, and limits the growth by assumption. A lack of deposition by the precursor alone, or a window's upper end, is therefore no sign that it's stable. In the other limit, if its carbon can also become graphite with no barrier, which may be too easy, the precursor alone first goes on depositing at 75 °C in rev-vdW-DF2. Only bare C atoms and chains become graphite, so any other fragments can jam the face, and delay that by over 100 K.", "rev-vdW-DF2": 323.0, "r²SCAN+rVV10": 323.0, "optB88-vdW": 323.0, "RPBE": 323.0}, {"member": "Mo(111)", "note": "Perhaps lower in rev-vdW-DF2, r²SCAN+rVV10, optB88-vdW and RPBE. With shared crowding, 373 K. As the precursor lands, a ligand already lets go of much of its hold on the metal, so its binding includes that, and its first barriers aren't those of the whole molecule. Whether a search finds such a form is partly chance, and can make similar precursors' binding differ by over 2 eV. The precursor's carbon has no sink in the model's main runs, so any that stays shuts the face, and limits the growth by assumption. A lack of deposition by the precursor alone, or a window's upper end, is therefore no sign that it's stable. In the other limit, if its carbon can also become graphite with no barrier, which may be too easy, the precursor alone first goes on depositing at 125 °C in rev-vdW-DF2. Only bare C atoms and chains become graphite, so any other fragments can jam the face, and delay that by over 100 K.", "rev-vdW-DF2": 323.0, "r²SCAN+rVV10": 323.0, "optB88-vdW": 323.0, "RPBE": 323.0}, {"member": "Mo(321)", "note": "Perhaps lower in rev-vdW-DF2, r²SCAN+rVV10, optB88-vdW and RPBE. In the model all sites are alike, and each fragment and top has the best place that was found, so on this face every site can act as the step's edge, and the terraces have no paths of their own. As the precursor lands, a ligand already lets go of much of its hold on the metal, so its binding includes that, and its first barriers aren't those of the whole molecule. Whether a search finds such a form is partly chance, and can make similar precursors' binding differ by over 2 eV. The precursor's carbon has no sink in the model's main runs, so any that stays shuts the face, and limits the growth by assumption. A lack of deposition by the precursor alone, or a window's upper end, is therefore no sign that it's stable. In the other limit, if its carbon can also become graphite with no barrier, which may be too easy, the precursor alone first goes on depositing at 150 °C in rev-vdW-DF2. Only bare C atoms and chains become graphite, so any other fragments can jam the face, and delay that by over 100 K.", "rev-vdW-DF2": 323.0, "r²SCAN+rVV10": 323.0, "optB88-vdW": 323.0, "RPBE": 323.0}], "agreement": {"margin": 25.0, "all methods but RPBE": {"on_each_member's_sign": {"agree": 3, "disagree": 0}, "on_each_pair's_order": {"agree": 0, "disagree": 0, "too_close_to_tell": 3}}, "all methods": {"on_each_member's_sign": {"agree": 3, "disagree": 0}, "on_each_pair's_order": {"agree": 0, "disagree": 0, "too_close_to_tell": 3}}, "r²SCAN+rVV10 against rev-vdW-DF2": {"on_each_member's_sign": {"agree": 3, "disagree": 0}, "on_each_pair's_order": {"agree": 0, "disagree": 0, "too_close_to_tell": 3}, "mean_difference": 0.0, "mean_absolute_difference_as_percent_of_the_mean_size": 0.0, "mean_absolute_difference_in_changes_between_members_as_percent_of_their_mean_size": null}, "optB88-vdW against rev-vdW-DF2": {"on_each_member's_sign": {"agree": 3, "disagree": 0}, "on_each_pair's_order": {"agree": 0, "disagree": 0, "too_close_to_tell": 3}, "mean_difference": 0.0, "mean_absolute_difference_as_percent_of_the_mean_size": 0.0, "mean_absolute_difference_in_changes_between_members_as_percent_of_their_mean_size": null}, "RPBE against rev-vdW-DF2": {"on_each_member's_sign": {"agree": 3, "disagree": 0}, "on_each_pair's_order": {"agree": 0, "disagree": 0, "too_close_to_tell": 3}, "mean_difference": 0.0, "mean_absolute_difference_as_percent_of_the_mean_size": 0.0, "mean_absolute_difference_in_changes_between_members_as_percent_of_their_mean_size": null}}}, {"quantity": "the lowest temperature at which the precursor by itself goes on depositing if its carbon can also become graphite with no barrier, in K", "methods_and_checks": ["Our own mean-field simulations of thermal ALD on one face of the film, every 25 °C from 50 to 650 °C, with rate constants from plane-wave DFT: rev-vdW-DF2's structures and vibrations, and each functional's single points. Doses are 10 Pa of the precursor for 2 s and 100 Pa of each co-reactant for 10 s. optB88-vdW is close kin to rev-vdW-DF2, and RPBE has no dispersion, which can give a molecule a false barrier to landing. The model has only the film's own surface and buries free carbon only where a quantity says so, so it can miss the decomposition that ends a real window. It assumes that by-products never return, so that an uphill cycle can run, that a dose of Si or B limits itself, and that just one layer of a compound film can react in a cycle, and mixes freely. It also assumes that H and a co-reactant's own species don't crowd the precursor's, though in DFT's layers they do. Many windows rest on that, so a note gives rev-vdW-DF2's value with shared crowding where it differs. Each cycle has its own list of steps, whose choice can change a carbon-bearing precursor's growth hundreds of times, and decide whether there is any. A full layer can jam, since a step's products need their whole size in it, which can give a false lack of growth. Growth can be very sensitive to those sizes: making one residue 7% smaller cut one cycle's a hundredfold, and giving fragments that differ only in H their own sizes, in place of one, moved some onsets by over 200 K, in several functionals alike. Growth counts as the film's where it's near its composition, the precursor doesn't go on depositing with its residues, and no one foreign solid stays favoured, with over one atom a nm² of its foreign elements on the face, through all the doses (in unlimited growth, the precursor's) of the last cycle, or of most of the last ones where they swing. One usually is after some dose, so a real film may be impure. Growth doesn't count as self-limited where a longer dose of the precursor, or of a co-reactant with Al or Zn, was found to raise the deposit steeply, to several layers. All four functionals put every checked deposition from a halide, a carbonyl or RuO4 too far uphill, by about half of its enthalpy's mean size, so a lack of growth, or etching, may be false even where they agree. This model missed our pass mark against published processes (70% of each outcome right, and temperatures within 50 K, better than guessing their median and 75% in order). So did an earlier version, whose cases guided its changes. It ran at its own doses, on flat faces, and is fitted to no case, but wasn't built blind to any. Growth counted, self-limited or not, at any temperature that the paper tried, unless one foreign solid stayed favoured. The figures are rev-vdW-DF2's. Its new cases are too few for a pass. Of 6 processes that grew the metal, it grew it in 3, but all of those are just old cases with one more dose. In 6 that grew an oxide or a nitride, it grew no metal, but nothing else either. For 7 precursors, its temperatures of decomposition were a mean 219 K from the published ones (42% of the absolute temperature; +162 K with its sign), or 120 K (23%; +40 K) if their carbon can become graphite, against 85 K for guessing their median. Many of the published ones are only upper bounds, and one is disputed. On the old cases, which are no test of the changes, it grew the metal in 19 of the 24 that did (RPBE in 4, and rev-vdW-DF2 in 2 if every adsorbate crowds every other), and wrongly in 3 of the 11 that didn't. It was off by 78 K (16%; +58 K) in 18 lowest reported temperatures of growth, against 47 K for guessing, and by 267 K (50%; +255 K) in 8 of decomposition, or 126 K (24%; +37 K) with graphite, against 86 K. Temperatures outside 50 to 650 °C count as those ends, and without graphite 9 of the 15 precursors didn't decompose below 650 °C. Most of the processes that grew the metal burn the ligands of Ru, Rh or Ir, and none confirms the model's growth from a chloride, or of a silicide or an aluminide. The model also missed our pass mark on published processes for Co, Cu, Ni, Pt, W and four nitrides, with no silicide or aluminide among them. They were listed beforehand, but the model was then changed after runs on closely related cycles, and a few weren't calculated. In rev-vdW-DF2 it grew the metal in 13 of 15 that did (7 if every adsorbate crowds every other, and 4 in RPBE), though two of those were only a Cu precursor's own decomposition. The count stayed at 13 until more of nitrogen's steps were added, which made it 14, but that came after these results had been seen, so the gain is no test. It grew the metal in just 2 of 12 more that had been set aside as poorer tests. It grew a conducting nitride in 2 of 10 that did, and only from 450 °C. Of 28 that gave an oxide, another nitride or nothing, it wrongly grew the conductor in 11 (4 with that crowding), and nothing in 14. With O₂ or O₃ as the only co-reactant, all 12 processes of Co, Cu, Ni and W really gave oxides, but it gave the metal in 7. It was off by a mean 122 K (23% of the absolute temperature; +89 K with its sign) in 11 lowest reported temperatures of growth, most of all on the nitrides, against 79 K for guessing their median. In 11 temperatures of decomposition, many only bounds and none on Cu or Ni, it was off by 264 K (51%; +264 K), or 135 K (26%; +84 K) with graphite, against 66 K. Those figures count as 650 °C the 2 that didn't grow below that, and the 7 that didn't decompose (1 with graphite)."], "members": [{"member": "Mo(110)", "note": "With shared crowding, 473 K. As the precursor lands, a ligand already lets go of much of its hold on the metal, so its binding includes that, and its first barriers aren't those of the whole molecule. Whether a search finds such a form is partly chance, and can make similar precursors' binding differ by over 2 eV. The precursor's carbon has no sink in the model's main runs, so any that stays shuts the face, and limits the growth by assumption. A lack of deposition by the precursor alone, or a window's upper end, is therefore no sign that it's stable. In the other limit, if its carbon can also become graphite with no barrier, which may be too easy, the precursor alone first goes on depositing at 75 °C in rev-vdW-DF2. Only bare C atoms and chains become graphite, so any other fragments can jam the face, and delay that by over 100 K.", "rev-vdW-DF2": 348.0, "r²SCAN+rVV10": 373.0, "optB88-vdW": 448.0, "RPBE": 373.0}, {"member": "Mo(111)", "note": "With shared crowding, 473 K. As the precursor lands, a ligand already lets go of much of its hold on the metal, so its binding includes that, and its first barriers aren't those of the whole molecule. Whether a search finds such a form is partly chance, and can make similar precursors' binding differ by over 2 eV. The precursor's carbon has no sink in the model's main runs, so any that stays shuts the face, and limits the growth by assumption. A lack of deposition by the precursor alone, or a window's upper end, is therefore no sign that it's stable. In the other limit, if its carbon can also become graphite with no barrier, which may be too easy, the precursor alone first goes on depositing at 125 °C in rev-vdW-DF2. Only bare C atoms and chains become graphite, so any other fragments can jam the face, and delay that by over 100 K.", "rev-vdW-DF2": 398.0, "r²SCAN+rVV10": 423.0, "optB88-vdW": 423.0, "RPBE": 448.0}, {"member": "Mo(321)", "note": "In the model all sites are alike, and each fragment and top has the best place that was found, so on this face every site can act as the step's edge, and the terraces have no paths of their own. As the precursor lands, a ligand already lets go of much of its hold on the metal, so its binding includes that, and its first barriers aren't those of the whole molecule. Whether a search finds such a form is partly chance, and can make similar precursors' binding differ by over 2 eV. The precursor's carbon has no sink in the model's main runs, so any that stays shuts the face, and limits the growth by assumption. A lack of deposition by the precursor alone, or a window's upper end, is therefore no sign that it's stable. In the other limit, if its carbon can also become graphite with no barrier, which may be too easy, the precursor alone first goes on depositing at 150 °C in rev-vdW-DF2. Only bare C atoms and chains become graphite, so any other fragments can jam the face, and delay that by over 100 K.", "rev-vdW-DF2": 423.0, "r²SCAN+rVV10": 473.0, "optB88-vdW": 448.0, "RPBE": 498.0}], "agreement": {"margin": 25.0, "all methods but RPBE": {"on_each_member's_sign": {"agree": 3, "disagree": 0}, "on_each_pair's_order": {"agree": 0, "disagree": 0, "too_close_to_tell": 3}}, "all methods": {"on_each_member's_sign": {"agree": 3, "disagree": 0}, "on_each_pair's_order": {"agree": 0, "disagree": 0, "too_close_to_tell": 3}}, "r²SCAN+rVV10 against rev-vdW-DF2": {"on_each_member's_sign": {"agree": 3, "disagree": 0}, "on_each_pair's_order": {"agree": 2, "disagree": 0, "too_close_to_tell": 1}, "mean_difference": 33.3, "mean_absolute_difference_as_percent_of_the_mean_size": 8.6, "mean_absolute_difference_in_changes_between_members_as_percent_of_their_mean_size": 33.3}, "optB88-vdW against rev-vdW-DF2": {"on_each_member's_sign": {"agree": 3, "disagree": 0}, "on_each_pair's_order": {"agree": 0, "disagree": 0, "too_close_to_tell": 3}, "mean_difference": 50.0, "mean_absolute_difference_as_percent_of_the_mean_size": 12.8, "mean_absolute_difference_in_changes_between_members_as_percent_of_their_mean_size": 100.0}, "RPBE against rev-vdW-DF2": {"on_each_member's_sign": {"agree": 3, "disagree": 0}, "on_each_pair's_order": {"agree": 2, "disagree": 0, "too_close_to_tell": 1}, "mean_difference": 50.0, "mean_absolute_difference_as_percent_of_the_mean_size": 12.8, "mean_absolute_difference_in_changes_between_members_as_percent_of_their_mean_size": 66.7}}}, {"quantity": "the width of the film's window of self-limited growth up to 400 °C, in K (25 for each temperature in it)", "methods_and_checks": ["Our own mean-field simulations of thermal ALD on one face of the film, every 25 °C from 50 to 650 °C, with rate constants from plane-wave DFT: rev-vdW-DF2's structures and vibrations, and each functional's single points. Doses are 10 Pa of the precursor for 2 s and 100 Pa of each co-reactant for 10 s. optB88-vdW is close kin to rev-vdW-DF2, and RPBE has no dispersion, which can give a molecule a false barrier to landing. The model has only the film's own surface and buries free carbon only where a quantity says so, so it can miss the decomposition that ends a real window. It assumes that by-products never return, so that an uphill cycle can run, that a dose of Si or B limits itself, and that just one layer of a compound film can react in a cycle, and mixes freely. It also assumes that H and a co-reactant's own species don't crowd the precursor's, though in DFT's layers they do. Many windows rest on that, so a note gives rev-vdW-DF2's value with shared crowding where it differs. Each cycle has its own list of steps, whose choice can change a carbon-bearing precursor's growth hundreds of times, and decide whether there is any. A full layer can jam, since a step's products need their whole size in it, which can give a false lack of growth. Growth can be very sensitive to those sizes: making one residue 7% smaller cut one cycle's a hundredfold, and giving fragments that differ only in H their own sizes, in place of one, moved some onsets by over 200 K, in several functionals alike. Growth counts as the film's where it's near its composition, the precursor doesn't go on depositing with its residues, and no one foreign solid stays favoured, with over one atom a nm² of its foreign elements on the face, through all the doses (in unlimited growth, the precursor's) of the last cycle, or of most of the last ones where they swing. One usually is after some dose, so a real film may be impure. Growth doesn't count as self-limited where a longer dose of the precursor, or of a co-reactant with Al or Zn, was found to raise the deposit steeply, to several layers. All four functionals put every checked deposition from a halide, a carbonyl or RuO4 too far uphill, by about half of its enthalpy's mean size, so a lack of growth, or etching, may be false even where they agree. This model missed our pass mark against published processes (70% of each outcome right, and temperatures within 50 K, better than guessing their median and 75% in order). So did an earlier version, whose cases guided its changes. It ran at its own doses, on flat faces, and is fitted to no case, but wasn't built blind to any. Growth counted, self-limited or not, at any temperature that the paper tried, unless one foreign solid stayed favoured. The figures are rev-vdW-DF2's. Its new cases are too few for a pass. Of 6 processes that grew the metal, it grew it in 3, but all of those are just old cases with one more dose. In 6 that grew an oxide or a nitride, it grew no metal, but nothing else either. For 7 precursors, its temperatures of decomposition were a mean 219 K from the published ones (42% of the absolute temperature; +162 K with its sign), or 120 K (23%; +40 K) if their carbon can become graphite, against 85 K for guessing their median. Many of the published ones are only upper bounds, and one is disputed. On the old cases, which are no test of the changes, it grew the metal in 19 of the 24 that did (RPBE in 4, and rev-vdW-DF2 in 2 if every adsorbate crowds every other), and wrongly in 3 of the 11 that didn't. It was off by 78 K (16%; +58 K) in 18 lowest reported temperatures of growth, against 47 K for guessing, and by 267 K (50%; +255 K) in 8 of decomposition, or 126 K (24%; +37 K) with graphite, against 86 K. Temperatures outside 50 to 650 °C count as those ends, and without graphite 9 of the 15 precursors didn't decompose below 650 °C. Most of the processes that grew the metal burn the ligands of Ru, Rh or Ir, and none confirms the model's growth from a chloride, or of a silicide or an aluminide. The model also missed our pass mark on published processes for Co, Cu, Ni, Pt, W and four nitrides, with no silicide or aluminide among them. They were listed beforehand, but the model was then changed after runs on closely related cycles, and a few weren't calculated. In rev-vdW-DF2 it grew the metal in 13 of 15 that did (7 if every adsorbate crowds every other, and 4 in RPBE), though two of those were only a Cu precursor's own decomposition. The count stayed at 13 until more of nitrogen's steps were added, which made it 14, but that came after these results had been seen, so the gain is no test. It grew the metal in just 2 of 12 more that had been set aside as poorer tests. It grew a conducting nitride in 2 of 10 that did, and only from 450 °C. Of 28 that gave an oxide, another nitride or nothing, it wrongly grew the conductor in 11 (4 with that crowding), and nothing in 14. With O₂ or O₃ as the only co-reactant, all 12 processes of Co, Cu, Ni and W really gave oxides, but it gave the metal in 7. It was off by a mean 122 K (23% of the absolute temperature; +89 K with its sign) in 11 lowest reported temperatures of growth, most of all on the nitrides, against 79 K for guessing their median. In 11 temperatures of decomposition, many only bounds and none on Cu or Ni, it was off by 264 K (51%; +264 K), or 135 K (26%; +84 K) with graphite, against 66 K. Those figures count as 650 °C the 2 that didn't grow below that, and the 7 that didn't decompose (1 with graphite)."], "members": [{"member": "Mo(110)", "note": "As the precursor lands, a ligand already lets go of much of its hold on the metal, so its binding includes that, and its first barriers aren't those of the whole molecule. Whether a search finds such a form is partly chance, and can make similar precursors' binding differ by over 2 eV. The precursor's carbon has no sink in the model's main runs, so any that stays shuts the face, and limits the growth by assumption. A lack of deposition by the precursor alone, or a window's upper end, is therefore no sign that it's stable. In the other limit, if its carbon can also become graphite with no barrier, which may be too easy, the precursor alone first goes on depositing at 75 °C in rev-vdW-DF2. Only bare C atoms and chains become graphite, so any other fragments can jam the face, and delay that by over 100 K.", "rev-vdW-DF2": 0.0, "r²SCAN+rVV10": 0.0, "optB88-vdW": 0.0, "RPBE": 0.0}, {"member": "Mo(111)", "note": "As the precursor lands, a ligand already lets go of much of its hold on the metal, so its binding includes that, and its first barriers aren't those of the whole molecule. Whether a search finds such a form is partly chance, and can make similar precursors' binding differ by over 2 eV. The precursor's carbon has no sink in the model's main runs, so any that stays shuts the face, and limits the growth by assumption. A lack of deposition by the precursor alone, or a window's upper end, is therefore no sign that it's stable. In the other limit, if its carbon can also become graphite with no barrier, which may be too easy, the precursor alone first goes on depositing at 125 °C in rev-vdW-DF2. Only bare C atoms and chains become graphite, so any other fragments can jam the face, and delay that by over 100 K.", "rev-vdW-DF2": 0.0, "r²SCAN+rVV10": 0.0, "optB88-vdW": 0.0, "RPBE": 0.0}, {"member": "Mo(321)", "note": "In the model all sites are alike, and each fragment and top has the best place that was found, so on this face every site can act as the step's edge, and the terraces have no paths of their own. As the precursor lands, a ligand already lets go of much of its hold on the metal, so its binding includes that, and its first barriers aren't those of the whole molecule. Whether a search finds such a form is partly chance, and can make similar precursors' binding differ by over 2 eV. The precursor's carbon has no sink in the model's main runs, so any that stays shuts the face, and limits the growth by assumption. A lack of deposition by the precursor alone, or a window's upper end, is therefore no sign that it's stable. In the other limit, if its carbon can also become graphite with no barrier, which may be too easy, the precursor alone first goes on depositing at 150 °C in rev-vdW-DF2. Only bare C atoms and chains become graphite, so any other fragments can jam the face, and delay that by over 100 K.", "rev-vdW-DF2": 0.0, "r²SCAN+rVV10": 0.0, "optB88-vdW": 0.0, "RPBE": 0.0}], "agreement": {"margin": 25.0, "all methods but RPBE": {"on_each_member's_sign": {"agree": 0, "disagree": 0, "too_close_to_tell": 3}, "on_each_pair's_order": {"agree": 0, "disagree": 0, "too_close_to_tell": 3}}, "all methods": {"on_each_member's_sign": {"agree": 0, "disagree": 0, "too_close_to_tell": 3}, "on_each_pair's_order": {"agree": 0, "disagree": 0, "too_close_to_tell": 3}}, "r²SCAN+rVV10 against rev-vdW-DF2": {"on_each_member's_sign": {"agree": 0, "disagree": 0, "too_close_to_tell": 3}, "on_each_pair's_order": {"agree": 0, "disagree": 0, "too_close_to_tell": 3}, "mean_difference": 0.0, "mean_absolute_difference_as_percent_of_the_mean_size": null, "mean_absolute_difference_in_changes_between_members_as_percent_of_their_mean_size": null}, "optB88-vdW against rev-vdW-DF2": {"on_each_member's_sign": {"agree": 0, "disagree": 0, "too_close_to_tell": 3}, "on_each_pair's_order": {"agree": 0, "disagree": 0, "too_close_to_tell": 3}, "mean_difference": 0.0, "mean_absolute_difference_as_percent_of_the_mean_size": null, "mean_absolute_difference_in_changes_between_members_as_percent_of_their_mean_size": null}, "RPBE against rev-vdW-DF2": {"on_each_member's_sign": {"agree": 0, "disagree": 0, "too_close_to_tell": 3}, "on_each_pair's_order": {"agree": 0, "disagree": 0, "too_close_to_tell": 3}, "mean_difference": 0.0, "mean_absolute_difference_as_percent_of_the_mean_size": null, "mean_absolute_difference_in_changes_between_members_as_percent_of_their_mean_size": null}}}]}